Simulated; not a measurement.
{"material": "Fd-3m Ca₂Nb₂O₇(110) on Fd-3m La₂Zr₂O₇(110)", "family": "junctions of semiconductors and insulators", "design": {"substrate": "La2Zr2O7", "film": "Ca2Nb2O7", "fit": 1}, "method": "One abrupt interface between two stoichiometric slabs in vacuum, at 0 K, with the film strained to the substrate. Indices are on the axes of each space group's standard setting. Each crystal was relaxed beforehand in r²SCAN+rVV10 in VASP. The learned potential PET-MAD ranked its faces and endings, and with D3 chose the arrangement, and but for magnetic metals and some other magnets set the film's thinning and inner displacements and each slab's far face, which DFT holds as they are. r²SCAN+rVV10 in our DFT code (PAW, 480 eV, dipole correction) relaxed up to 6 Å on each side of the interface, and the same atoms of each slab alone, for up to three pairs of endings. The values are those of the pair with the highest work of separation less the cost of its two cuts, which is the potential's less what the bare slabs gain in DFT. Band edges are those of the unstrained bulk crystals in HSE06, plus any spin–orbit shift from r²SCAN in VASP, lined up by the atoms' potentials in each slab's middle, and followed to the interface along any field there.", "check_against_measurements": {"summary": "The valence offsets were compared with published measurements on 103 pairs, whatever face was measured, and the conduction offsets on 40, many of them derived from measured gaps. They were 0.91 and 0.93 eV off (root mean square). Half of the valence offsets were within 0.38 eV, but 19 missed by over 1 eV, and the worst by 3.9 eV. Sorted afterwards, those with a face that is said to be made neutral by a partly filled plane, or with a warning of a field, did no better than predicting no change, and those with a gap of over 6 eV were about 1.2 eV off. The work and the dipole are unchecked. About a fifth of the library was added after this comparison: most of its magnets, ordered alloys and semimetals, every crystal of over 24 atoms, and those with Pr, Nd or a noble gas.", "properties": {"valence offset": {"bar": "missed, with a mean error in a change of 0.92 eV, against a bar of 0.35 and 1.76 for predicting no change", "least_change_taken_as_resolved": "0.95 eV"}, "conduction offset": {"bar": "missed, with a mean error in a change of 0.70 eV, against a bar of 0.35 and 1.42 for predicting no change", "least_change_taken_as_resolved": "0.95 eV"}}}, "known_limit": "Our DFT code often warns that a k-mesh, which is shifted off Γ, lacks the crystal's symmetry. For 107 bulk crystals with that warning, the HSE06 gaps were within 0.1 eV of VASP's. Its effect on the slabs is untested.", "warnings": ["Nothing tests how far the two crystals would react in time, or whether this interface could be grown. Other faces, endings or oxygen contents can give very different values."], "caution": "Some of these results are doubtful; see the notes after them.", "substrate": {"formula": "La2Zr2O7", "space_group": "Fd-3m", "lattice_lengths_A": [10.784, 10.784, 10.784], "face": "(110)", "cells_in_the_ending": 1, "outer_planes_before_relaxing": "O₂, LaZr at 0.3 Å, O₂ at 0.7 Å, La₂Zr₂O₆ at 2.2 Å (the cut goes through a plane of O₄, and leaves it partly filled, with O₂)", "on_the_relaxed_bare_face": "each element's outermost atom lies at a depth of 0.0 Å for O, 0.2 Å for La and 0.3 Å for Zr", "hse06_gap_eV": 5.55, "r2scan_rvv10_gap_without_spin_orbit_coupling_eV": 4.49, "spin_orbit_coupling_included": true, "bare_ionisation_energy_eV": 6.65, "bare_electron_affinity_eV": 1.1}, "film": {"formula": "Ca2Nb2O7", "space_group": "Fd-3m", "lattice_lengths_A": [10.415, 10.415, 10.415], "face": "(110)", "cells_in_the_ending": 1, "outer_planes_before_relaxing": "O₂, CaNb at 0.4 Å, O₂ at 0.8 Å, Ca₂Nb₂O₆ at 2.3 Å (the cut goes through a plane of O₄, and leaves it partly filled, with O₂)", "on_the_relaxed_bare_face": "each element's outermost atom lies at a depth of 0.0 Å for O, 0.8 Å for Nb and 1.0 Å for Ca", "note": "The lattice lengths are the unstrained crystal's, and the bare levels the strained film's.", "hse06_gap_eV": 2.93, "r2scan_rvv10_gap_without_spin_orbit_coupling_eV": 2.0, "spin_orbit_coupling_included": true, "bare_ionisation_energy_eV": 6.42, "bare_electron_affinity_eV": 3.49}, "fit": "1 cell of Ca₂Nb₂O₇(110) on 1 of La₂Zr₂O₇(110), with [1-10] along [1-10], in 82.2 Å² and 220 atoms; the film is strained by +3.5% and +3.5% in the plane and −1.8% along its normal", "values": {"valence_offset_eV": 1.55, "conduction_offset_eV": -1.07, "work_of_separation_J_per_m2": 2.85, "shortest_distance_across_A": 1.97, "interface_dipole_eV": 1.32, "alignment": "straddling (type I), with the lower conduction edge in Ca₂Nb₂O₇ and the higher valence edge in Ca₂Nb₂O₇"}, "standard_errors": {}, "definitions": {"valence_offset_eV": "The film's valence edge less the substrate's.", "conduction_offset_eV": "The film's conduction edge less the substrate's.", "work_of_separation_J_per_m2": "The energy to part the interface into two relaxed slabs, with the film still strained.", "shortest_distance_across_A": "The shortest distance between an atom of the substrate and one of the film.", "interface_dipole_eV": "How far joining raises the film's levels against the substrate's, from where a common vacuum level puts them."}, "search": ["the learned potential PET-MAD, with D3's dispersion, relaxed 32 placings, and has a work of separation of 2.82 J/m² for this one", "La₂Zr₂O₇ ends, before relaxing and in one cell of its face, in O₂, LaZr at 0.3 Å, O₂ at 0.7 Å, La₂Zr₂O₆ at 2.2 Å (the cut goes through a plane of O₄, and leaves it partly filled, with O₂)", "Ca₂Nb₂O₇ ends, before relaxing and in one cell of its face, in O₂, CaNb at 0.4 Å, O₂ at 0.8 Å, Ca₂Nb₂O₆ at 2.3 Å (the cut goes through a plane of O₄, and leaves it partly filled, with O₂)"], "other_endings": [], "bonding": "shortest distance across 1.97 Å (Nb–O, the film's atom first); contacts within 1.17 times their covalent radii and 0.7 Å of both atoms' shortest: Nb–O 3.6 per nm² at 1.97–2.00 Å, O–Zr 3.6 per nm² at 2.08–2.15 Å, O–La 4.9 per nm² at 2.20–2.73 Å, Ca–O 4.9 per nm² at 2.36–2.69 Å", "structure": {"cell_A": [[7.625, 0.0, 0.0], [0.0, 10.784, 0.0], [0.0, 0.0, 51.2]], "symbols": "O O La Zr O O La La Zr Zr O O O O O O O O O O La La Zr Zr O O O O La La Zr Zr O O O O O O O O O O La La Zr Zr O O O O La La Zr Zr O O O O O O O O O O La La Zr Zr O O O O La La Zr Zr O O O O O O O O O O La La Zr Zr O O O O La La Zr Zr O O O O O O O O La Zr O O O O Ca Nb O O Ca Ca Nb Nb O O O O O O O O O O Ca Ca Nb Nb O O O O Ca Ca Nb Nb O O O O O O O O O O Ca Ca Nb Nb O O O O Ca Ca Nb Nb O O O O O O O O O O Ca Ca Nb Nb O O O O Ca Ca Nb Nb O O O O O O O O O O Ca Ca Nb Nb O O O O Ca Ca Nb Nb O O O O O O O O Ca Nb O O", "substrate_atoms": 110, "positions_from_the_learned_potential_A": [[5.93, 8.13, 6.69], [1.7, 8.14, 6.69], [3.81, 9.62, 6.91], [7.62, 9.26, 7.01], [1.49, 0.01, 7.24], [6.13, 0.01, 7.24], [1.93, 6.74, 8.69], [5.7, 6.74, 8.69], [1.81, 1.2, 8.85], [5.82, 1.2, 8.85], [3.81, 8.34, 8.72], [0.0, 5.55, 8.84], [0.0, 2.13, 8.78], [3.81, 0.68, 8.56], [0.0, 8.57, 8.84], [3.81, 5.23, 8.77], [1.6, 10.75, 10.38], [2.25, 2.71, 10.23], [5.37, 2.71, 10.23], [6.03, 10.75, 10.38], [7.62, 4.05, 10.53], [3.81, 9.31, 10.77], [7.62, 9.36, 10.76], [3.81, 4.12, 10.54], [6.03, 8.11, 11.01], [5.38, 5.39, 11.05], [2.24, 5.39, 11.04], [1.6, 8.11, 11.02], [5.72, 1.35, 12.58], [1.91, 1.35, 12.58], [5.72, 6.74, 12.58], [1.91, 6.74, 12.58], [0.0, 2.7, 12.58], [3.81, 0.0, 12.58], [3.81, 7.63, 12.58], [0.0, 5.85, 12.58], [3.81, 3.16, 12.58], [0.0, 10.32, 12.58], [5.39, 5.39, 14.16], [6.05, 8.09, 14.16], [1.58, 8.09, 14.16], [2.23, 5.39, 14.16], [3.81, 9.44, 14.48], [0.0, 4.04, 14.48], [3.81, 4.04, 14.48], [0.0, 9.44, 14.48], [2.23, 2.7, 14.81], [1.58, 0.0, 14.81], [6.05, 0.0, 14.81], [5.39, 2.7, 14.81], [1.91, 6.74, 16.39], [5.72, 6.74, 16.39], [1.91, 1.35, 16.39], [5.72, 1.35, 16.39], [3.81, 8.09, 16.39], [0.0, 5.39, 16.39], [0.0, 2.23, 16.39], [3.81, 0.46, 16.39], [0.0, 8.55, 16.39], [3.81, 4.93, 16.39], [1.58, 0.0, 17.97], [2.23, 2.7, 17.97], [5.39, 2.7, 17.97], [6.05, 0.0, 17.97], [0.0, 4.04, 18.3], [3.81, 9.44, 18.3], [0.0, 9.44, 18.3], [3.81, 4.04, 18.3], [6.05, 8.09, 18.62], [5.39, 5.39, 18.62], [2.23, 5.39, 18.62], [1.58, 8.09, 18.62], [5.72, 1.35, 20.2], [1.91, 1.35, 20.2], [5.72, 6.74, 20.2], [1.91, 6.74, 20.2], [0.0, 2.7, 20.2], [3.81, 0.0, 20.2], [3.81, 7.63, 20.2], [0.0, 5.85, 20.2], [3.81, 3.16, 20.2], [0.0, 10.32, 20.2], [5.37, 5.4, 21.77], [6.05, 8.1, 21.75], [1.57, 8.1, 21.75], [2.25, 5.4, 21.78], [3.81, 9.41, 22.12], [7.62, 4.04, 22.17], [3.81, 4.04, 22.07], [7.62, 9.42, 22.08], [2.22, 2.7, 22.39], [1.58, 0.01, 22.41], [6.05, 0.01, 22.4], [5.4, 2.71, 22.4], [1.88, 6.74, 24.05], [5.72, 6.72, 24.06], [1.9, 1.34, 23.96], [5.74, 1.33, 23.96], [3.81, 8.09, 24.02], [7.62, 5.36, 24.07], [0.01, 2.21, 23.99], [3.82, 0.5, 23.97], [7.62, 8.53, 23.99], [3.82, 4.93, 24.03], [1.56, 10.78, 25.5], [6.07, 10.77, 25.49], [3.81, 9.6, 25.98], [0.0, 9.46, 25.84], [6.06, 8.04, 26.24], [1.56, 8.05, 26.23], [2.31, 3.36, 44.49], [5.31, 3.36, 44.51], [0.01, 4.18, 43.79], [3.82, 4.2, 43.93], [5.21, 5.85, 43.58], [2.41, 5.85, 43.59], [5.76, 1.36, 42.05], [1.86, 1.35, 42.06], [5.62, 6.66, 41.97], [1.98, 6.65, 41.97], [7.62, 2.83, 42.14], [3.81, 0.4, 41.88], [3.81, 7.44, 41.87], [0.0, 6.19, 42.21], [3.83, 3.56, 42.14], [7.62, 10.51, 42.13], [5.33, 5.4, 40.64], [6.2, 8.27, 40.98], [1.42, 8.27, 40.99], [2.29, 5.4, 40.64], [3.81, 9.5, 40.42], [7.62, 4.02, 40.23], [3.81, 3.93, 40.24], [0.0, 9.59, 40.57], [2.35, 2.76, 39.95], [1.45, 0.1, 39.91], [6.17, 0.11, 39.91], [5.27, 2.76, 39.94], [1.9, 6.76, 38.52], [5.72, 6.76, 38.52], [1.91, 1.37, 38.52], [5.72, 1.37, 38.52], [3.81, 8.08, 38.52], [0.0, 5.44, 38.52], [7.63, 2.07, 38.52], [3.81, 0.67, 38.52], [0.0, 8.72, 38.52], [3.81, 4.8, 38.52], [1.43, 0.02, 37.13], [2.38, 2.72, 37.14], [5.24, 2.71, 37.14], [6.19, 0.02, 37.13], [7.63, 4.06, 36.71], [3.81, 9.46, 36.71], [0.0, 9.45, 36.71], [3.81, 4.06, 36.71], [6.19, 8.11, 36.29], [5.24, 5.41, 36.29], [2.38, 5.41, 36.29], [1.43, 8.11, 36.29], [5.72, 1.37, 34.9], [1.91, 1.37, 34.91], [5.72, 6.76, 34.9], [1.91, 6.76, 34.9], [0.0, 2.69, 34.9], [3.81, 0.04, 34.9], [3.81, 7.46, 34.9], [7.62, 6.06, 34.91], [3.81, 3.33, 34.91], [7.62, 10.19, 34.91], [5.24, 5.41, 33.52], [6.19, 8.11, 33.52], [1.43, 8.11, 33.52], [2.38, 5.41, 33.52], [3.81, 9.45, 33.1], [0.0, 4.06, 33.1], [3.81, 4.06, 33.1], [7.62, 9.46, 33.1], [2.38, 2.72, 32.67], [1.43, 0.02, 32.68], [6.19, 0.02, 32.67], [5.24, 2.71, 32.67], [1.93, 6.75, 31.32], [5.71, 6.72, 31.33], [2.07, 1.29, 31.32], [5.91, 1.39, 31.32], [3.83, 8.07, 31.31], [0.02, 5.46, 31.3], [0.0, 2.14, 31.3], [3.81, 0.6, 31.31], [7.6, 8.78, 31.29], [3.8, 4.81, 31.28], [1.42, 0.06, 29.93], [2.38, 2.71, 29.89], [5.22, 2.7, 29.89], [6.14, 0.06, 29.92], [0.18, 4.13, 29.51], [4.07, 9.46, 29.62], [0.05, 9.42, 29.43], [3.85, 4.0, 29.5], [6.17, 8.15, 29.04], [5.23, 5.44, 29.06], [2.34, 5.42, 29.07], [1.39, 8.11, 29.04], [5.82, 1.37, 27.79], [1.82, 1.33, 27.82], [5.88, 6.67, 27.7], [2.11, 6.75, 27.68], [0.03, 2.69, 27.73], [3.83, 0.11, 27.77], [3.8, 7.56, 27.73], [7.62, 6.01, 27.68], [3.8, 3.46, 27.66], [7.61, 10.3, 27.74], [5.23, 5.49, 26.26], [2.34, 5.48, 26.24], [0.1, 3.88, 25.92], [3.84, 3.99, 25.78], [2.37, 2.84, 25.41], [5.28, 2.82, 25.43]], "relaxed_positions_A": [[5.93, 8.13, 6.69], [1.7, 8.14, 6.69], [3.81, 9.62, 6.91], [7.62, 9.26, 7.01], [1.49, 0.01, 7.24], [6.13, 0.01, 7.24], [1.93, 6.74, 8.69], [5.7, 6.74, 8.69], [1.81, 1.2, 8.85], [5.82, 1.2, 8.85], [3.81, 8.34, 8.72], [0.0, 5.55, 8.84], [0.0, 2.13, 8.78], [3.81, 0.68, 8.56], [0.0, 8.57, 8.84], [3.81, 5.23, 8.77], [1.6, 10.75, 10.38], [2.25, 2.71, 10.23], [5.37, 2.71, 10.23], [6.03, 10.75, 10.38], [7.62, 4.05, 10.53], [3.81, 9.31, 10.77], [7.62, 9.36, 10.76], [3.81, 4.12, 10.54], [6.03, 8.11, 11.01], [5.38, 5.39, 11.05], [2.24, 5.39, 11.04], [1.6, 8.11, 11.02], [5.72, 1.35, 12.58], [1.91, 1.35, 12.58], [5.72, 6.74, 12.58], [1.91, 6.74, 12.58], [0.0, 2.7, 12.58], [3.81, 0.0, 12.58], [3.81, 7.63, 12.58], [0.0, 5.85, 12.58], [3.81, 3.16, 12.58], [0.0, 10.32, 12.58], [5.39, 5.39, 14.16], [6.05, 8.09, 14.16], [1.58, 8.09, 14.16], [2.23, 5.39, 14.16], [3.81, 9.44, 14.48], [0.0, 4.04, 14.48], [3.81, 4.04, 14.48], [0.0, 9.44, 14.48], [2.23, 2.7, 14.81], [1.58, 0.0, 14.81], [6.05, 0.0, 14.81], [5.39, 2.7, 14.81], [1.91, 6.74, 16.39], [5.72, 6.74, 16.39], [1.91, 1.35, 16.39], [5.72, 1.35, 16.39], [3.81, 8.09, 16.39], [0.0, 5.39, 16.39], [0.0, 2.23, 16.39], [3.81, 0.46, 16.39], [0.0, 8.55, 16.39], [3.81, 4.93, 16.39], [1.58, 0.0, 17.97], [2.23, 2.7, 17.97], [5.39, 2.7, 17.97], [6.05, 0.0, 17.97], [0.0, 4.04, 18.3], [3.81, 9.44, 18.3], [0.0, 9.44, 18.3], [3.81, 4.04, 18.3], [6.05, 8.09, 18.62], [5.39, 5.39, 18.62], [2.23, 5.39, 18.62], [1.58, 8.09, 18.62], [5.72, 1.35, 20.2], [1.91, 1.35, 20.2], [5.72, 6.74, 20.2], [1.91, 6.74, 20.2], [0.0, 2.7, 20.2], [3.81, 0.0, 20.2], [3.81, 7.63, 20.2], [0.0, 5.85, 20.2], [3.81, 3.16, 20.2], [0.0, 10.32, 20.2], [5.37, 5.4, 21.79], [6.05, 8.09, 21.77], [1.57, 8.09, 21.77], [2.25, 5.41, 21.79], [3.81, 9.41, 22.13], [7.62, 4.04, 22.17], [3.81, 4.04, 22.07], [7.63, 9.43, 22.08], [2.22, 2.7, 22.4], [1.58, 0.0, 22.42], [6.05, 0.01, 22.41], [5.4, 2.71, 22.4], [1.88, 6.74, 24.04], [5.73, 6.73, 24.04], [1.9, 1.34, 23.97], [5.73, 1.34, 23.96], [3.81, 8.09, 24.04], [7.62, 5.36, 24.09], [0.0, 2.2, 24.02], [3.82, 0.49, 23.99], [7.62, 8.53, 24.0], [3.82, 4.92, 24.04], [1.56, 10.79, 25.52], [6.07, 10.78, 25.51], [3.82, 9.62, 25.99], [0.0, 9.48, 25.83], [6.06, 8.04, 26.26], [1.57, 8.06, 26.25], [2.31, 3.37, 44.52], [5.31, 3.37, 44.54], [0.01, 4.2, 43.82], [3.82, 4.21, 43.95], [5.21, 5.86, 43.61], [2.41, 5.86, 43.61], [5.76, 1.37, 42.07], [1.86, 1.36, 42.08], [5.62, 6.67, 42.0], [1.98, 6.66, 42.0], [7.62, 2.85, 42.17], [3.81, 0.41, 41.9], [3.81, 7.45, 41.9], [0.0, 6.2, 42.24], [3.83, 3.57, 42.16], [7.62, 10.52, 42.15], [5.33, 5.42, 40.66], [6.2, 8.28, 41.01], [1.42, 8.28, 41.01], [2.29, 5.41, 40.66], [3.81, 9.51, 40.45], [7.62, 4.03, 40.25], [3.81, 3.94, 40.27], [0.0, 9.6, 40.59], [2.35, 2.77, 39.97], [1.45, 0.12, 39.93], [6.17, 0.12, 39.94], [5.27, 2.77, 39.97], [1.9, 6.77, 38.54], [5.72, 6.77, 38.55], [1.91, 1.38, 38.54], [5.72, 1.38, 38.54], [3.81, 8.09, 38.54], [0.0, 5.45, 38.55], [7.63, 2.08, 38.54], [3.81, 0.68, 38.55], [0.0, 8.74, 38.55], [3.81, 4.81, 38.55], [1.43, 0.03, 37.16], [2.38, 2.73, 37.16], [5.24, 2.73, 37.16], [6.19, 0.03, 37.16], [7.63, 4.07, 36.74], [3.81, 9.47, 36.74], [-0.0, 9.46, 36.74], [3.81, 4.08, 36.74], [6.19, 8.12, 36.31], [5.24, 5.43, 36.32], [2.38, 5.42, 36.31], [1.43, 8.12, 36.31], [5.72, 1.38, 34.93], [1.91, 1.38, 34.93], [5.72, 6.77, 34.93], [1.91, 6.77, 34.93], [0.0, 2.7, 34.93], [3.81, 0.06, 34.93], [3.81, 7.47, 34.93], [7.62, 6.07, 34.93], [3.81, 3.34, 34.93], [7.62, 10.2, 34.93], [5.24, 5.42, 33.54], [6.19, 8.12, 33.54], [1.43, 8.12, 33.54], [2.38, 5.42, 33.54], [3.81, 9.46, 33.12], [0.0, 4.08, 33.12], [3.81, 4.07, 33.12], [7.62, 9.47, 33.12], [2.38, 2.73, 32.7], [1.43, 0.03, 32.7], [6.19, 0.03, 32.7], [5.24, 2.73, 32.7], [1.92, 6.77, 31.33], [5.72, 6.73, 31.34], [2.07, 1.31, 31.32], [5.9, 1.41, 31.33], [3.83, 8.07, 31.34], [0.02, 5.47, 31.32], [-0.0, 2.13, 31.32], [3.81, 0.62, 31.33], [7.62, 8.78, 31.32], [3.81, 4.8, 31.31], [1.43, 0.06, 29.95], [2.38, 2.71, 29.91], [5.22, 2.71, 29.91], [6.15, 0.05, 29.94], [0.18, 4.12, 29.54], [4.03, 9.47, 29.64], [0.04, 9.42, 29.45], [3.85, 4.04, 29.5], [6.18, 8.14, 29.07], [5.23, 5.44, 29.09], [2.36, 5.42, 29.1], [1.39, 8.11, 29.07], [5.8, 1.38, 27.8], [1.82, 1.33, 27.83], [5.87, 6.68, 27.69], [2.09, 6.77, 27.69], [0.02, 2.69, 27.75], [3.83, 0.1, 27.79], [3.81, 7.54, 27.76], [7.63, 6.04, 27.71], [3.81, 3.44, 27.67], [7.62, 10.28, 27.76], [5.25, 5.48, 26.28], [2.35, 5.48, 26.27], [0.07, 3.87, 25.92], [3.83, 4.0, 25.78], [2.37, 2.84, 25.43], [5.26, 2.82, 25.44]], "largest_force_eV_per_A": 0.049}, "notes_on_the_results": {"warnings": ["La₂Zr₂O₇'s bare levels, and so the dipole, are those of its partly filled plane, and may be far from a real surface's. So may the line-up, where the crystals hardly bond.", "In the slab of Ca₂Nb₂O₇, the elements' potentials have shifted from the bulk's by amounts that differ by 0.37 eV, and their mean places its edges.", "Ca₂Nb₂O₇'s bare levels, and so the dipole, are those of its partly filled plane, and may be far from a real surface's. So may the line-up, where the crystals hardly bond."]}, "run_times": ["structure search with the learned potential PET-MAD and D3 (220 atoms): 721 s on 16 vCPUs (AMD EPYC).", "r²SCAN+rVV10 potentials and edges of a bulk crystal in our DFT code, 2 runs (22 atoms): 9 to 12 s each on 16 vCPUs (AMD EPYC).", "HSE06 band edges of a bulk crystal in our DFT code, 2 runs (22 atoms): 11 to 13 s each on 60 vCPUs (AMD EPYC).", "r²SCAN+rVV10 relaxation of a slab in our DFT code, 3 runs (110 to 220 atoms): 141 to 655 s each on 16 vCPUs (Intel Xeon).", "r²SCAN+rVV10 single point of a slab in our DFT code, 3 runs (110 to 220 atoms): 78 to 475 s each on 16 vCPUs (Intel Xeon)."]}